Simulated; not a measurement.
{"material": "Pm-3m NiAl(110) on P6₃/mmc WS₂(0001)", "family": "metals on semiconductors and insulators", "design": {"substrate": "WS2", "film": "NiAl", "fit": 1}, "method": "One abrupt interface between two stoichiometric slabs in vacuum, at 0 K, with the film strained to the substrate. Indices are on the axes of each space group's standard setting. Each crystal was relaxed beforehand in r²SCAN+rVV10 in VASP. The learned potential PET-MAD ranked its faces and endings, and with D3 chose the arrangement, and but for magnetic metals and some other magnets set the film's thinning and inner displacements and each slab's far face, which DFT holds as they are. r²SCAN+rVV10 in our DFT code (PAW, 480 eV, dipole correction) relaxed up to 6 Å on each side of the interface, and the same atoms of each slab alone, for up to three pairs of endings. The values are those of the pair with the highest work of separation less the cost of its two cuts, which is the potential's less what the bare slabs gain in DFT. Band edges are those of the unstrained bulk crystals in HSE06, plus any spin–orbit shift from r²SCAN in VASP, lined up by the atoms' potentials in each slab's middle, and followed to the interface along any field there.", "check_against_measurements": {"summary": "The barriers were compared with published measurements on 249 pairs, whatever face was measured and with a pair's two barriers related by its measured gap, and were 0.45 eV off for electrons and 0.53 for holes (root mean square), with the largest misses on wide gaps. Their differences between two substrates under one metal beat predicting none, though for electrons only narrowly without the gaps of over 5 eV, but those between two metals on one substrate didn't: they were 0.44 eV off against 0.38, though 70% of those measured at 0.2 eV or more had the right sign. The works were compared with those of 62 pairs, mostly from liquid drops on ceramics or glass and then raised by 28% (the median by which the solid metals' calculated surface energies exceed their liquids' measured surface tensions), and were 0.76 J/m² too high on average, most of all on nitrides, SiC and diamond, and their differences were worse than predicting none (1.04 against 0.54 J/m²). The dipole is unchecked. Where two metals' barriers were calculated to differ by 0.65 eV or more, the measured difference was typically a third of that, so a ranking of metals is the calculation's, and may not hold in real contacts. The 25 electron barriers that were calculated at 0.6 eV or less, with 1.5 eV or more for holes, were 0.5 eV too low on average. About a fifth of the library was added after this comparison: most of its magnets, ordered alloys and semimetals, every crystal of over 24 atoms, and those with Pr, Nd or a noble gas. Eleven electron barriers with those metals, seven of them Cr's, were then 0.77 eV off, or 0.43 without Cr on BN, which was 2.2 eV too low. Three more were stopped unfinished.", "properties": {"electron barrier": {"bar": "missed, with an error in a change of substrate of 0.63 eV, against a bar of 0.40 and 1.31 for predicting no change", "least_change_taken_as_resolved": "0.65 eV"}, "hole barrier": {"bar": "missed, with an error in a change of substrate of 0.80 eV, against a bar of 0.40 and 1.71 for predicting no change", "least_change_taken_as_resolved": "0.8 eV"}}, "failed": {"a barrier's change between two metals on one substrate": "an error of 0.44 eV, against a bar of 0.40 and 0.38 for predicting no change", "work of separation": "an error in a change of 1.04 J/m², against a bar of 0.45 and 0.54 for predicting no change"}}, "known_limit": "Against measurements of liquid metals on crystals with a gap, this method's works of separation did worse than predicting no change. They are those of ideal, clean faces, and can be many times the measured ones, above all on diamond, SiC and nitrides.", "warnings": ["Nothing tests how far the two crystals would react in time, or whether this interface could be grown. Other faces, endings or oxygen contents can give very different values."], "substrate": {"formula": "WS2", "space_group": "P6_3/mmc", "lattice_lengths_A": [3.167, 3.167, 12.419], "face": "(0001)", "cells_in_the_ending": 1, "outer_planes_before_relaxing": "S, W at 1.6 Å", "on_the_relaxed_bare_face": "each element's outermost atom lies at a depth of 0.0 Å for S and 1.6 Å for W", "hse06_gap_eV": 1.5, "r2scan_rvv10_gap_without_spin_orbit_coupling_eV": 1.11, "spin_orbit_coupling_included": true, "bare_ionisation_energy_eV": 5.46, "bare_electron_affinity_eV": 3.95}, "film": {"formula": "NiAl", "space_group": "Pm-3m", "lattice_lengths_A": [2.857, 2.857, 2.857], "face": "(110)", "cells_in_the_ending": 1, "outer_planes_before_relaxing": "NiAl, NiAl at 2.0 Å", "on_the_relaxed_bare_face": "each element's outermost atom lies at a depth of 0.0 Å for Al and 0.2 Å for Ni", "note": "The lattice lengths are the unstrained crystal's, and the bare levels the strained film's.", "bare_work_function_eV": 4.83}, "fit": "4 cells of NiAl(110) on 5 of WS₂(0001), with [001] along [1-100], in 43.4 Å² and 108 atoms; the film is strained by −2.0% and −4.0% in the plane and +2.1% along its normal", "values": {"electron_barrier_eV": 0.69, "hole_barrier_eV": 0.81, "work_of_separation_J_per_m2": 0.27, "shortest_distance_across_A": 2.27, "interface_dipole_eV": 0.18}, "standard_errors": {}, "definitions": {"electron_barrier_eV": "The substrate's conduction edge less the Fermi level.", "hole_barrier_eV": "The Fermi level less the substrate's valence edge.", "work_of_separation_J_per_m2": "The energy to part the interface into two relaxed slabs, with the film still strained.", "shortest_distance_across_A": "The shortest distance between an atom of the substrate and one of the film.", "interface_dipole_eV": "How far joining raises the film's levels against the substrate's, from where a common vacuum level puts them."}, "search": ["the learned potential PET-MAD, with D3's dispersion, relaxed 32 placings, and has a work of separation of 0.74 J/m² for this one", "WS₂ ends, before relaxing and in one cell of its face, in S, W at 1.6 Å", "NiAl ends, before relaxing and in one cell of its face, in NiAl, NiAl at 2.0 Å"], "other_endings": [], "bonding": "shortest distance across 2.27 Å (Ni–S, the film's atom first); contacts within 1.17 times their covalent radii and 0.7 Å of both atoms' shortest: Ni–S 4.6 per nm² at 2.27 Å", "structure": {"cell_A": [[0.0, 5.486, 0.0], [-7.919, -2.743, 0.0], [0.0, 0.0, 48.0]], "symbols": "S W S S W S S W S S W S S W S S W S S W S S W S S W S S W S S W S S W S S W S S W S S W S S W S S W S S W S S W S S W S Ni Al Ni Al Ni Al Ni Al Ni Al Ni Al Ni Al Ni Al Ni Al Ni Al Ni Al Ni Al Ni Al Ni Al Ni Al Ni Al Ni Al Ni Al Ni Al Ni Al Ni Al Ni Al Ni Al Ni Al", "substrate_atoms": 60, "positions_from_the_learned_potential_A": [[-4.75, 0.91, 6.71], [-6.34, 1.83, 8.27], [-4.75, 0.91, 9.84], [-6.33, 1.83, 12.89], [-4.75, 0.91, 14.45], [-6.33, 1.83, 16.01], [-4.75, 0.91, 19.1], [-6.33, 1.83, 20.66], [-4.75, 0.91, 22.22], [-6.34, 1.84, 25.29], [-4.76, 0.92, 26.86], [-6.32, 1.85, 28.41], [-1.58, 0.91, 6.71], [-3.17, 1.83, 8.27], [-1.58, 0.91, 9.84], [-3.17, 1.83, 12.89], [-1.58, 0.91, 14.45], [-3.17, 1.83, 16.01], [-1.58, 0.91, 19.1], [-3.17, 1.83, 20.66], [-1.58, 0.91, 22.22], [-3.17, 1.85, 25.3], [-1.58, 0.91, 26.86], [-3.17, 1.82, 28.4], [-3.17, 3.66, 6.71], [-4.75, -0.92, 8.27], [-3.17, 3.66, 9.84], [-4.75, -0.91, 12.89], [-3.17, 3.66, 14.45], [-4.75, -0.91, 16.01], [-3.17, 3.66, 19.1], [-4.75, -0.91, 20.66], [-3.17, 3.66, 22.22], [-4.74, -0.91, 25.3], [-3.17, 3.68, 26.89], [-4.79, -0.89, 28.47], [-6.33, -1.83, 6.71], [-0.0, 1.83, 8.27], [-6.33, -1.83, 9.84], [-0.0, 1.83, 12.89], [-6.33, -1.83, 14.45], [-0.0, 1.83, 16.01], [-6.33, -1.83, 19.1], [-0.0, 1.83, 20.66], [-6.33, -1.83, 22.22], [-0.0, 1.84, 25.29], [-6.34, -1.81, 26.86], [-0.02, 1.84, 28.41], [-7.92, 0.91, 6.71], [-1.58, 4.57, 8.27], [-7.92, 0.91, 9.84], [-1.58, 4.57, 12.89], [-0.0, 3.66, 14.45], [-1.58, 4.57, 16.01], [-0.0, 3.66, 19.1], [-1.58, 4.57, 20.66], [-0.0, 3.66, 22.22], [-1.59, 4.57, 25.3], [-0.0, 3.67, 26.86], [-1.56, 4.59, 28.47], [-7.15, -0.82, 41.11], [-1.22, 0.55, 41.29], [-1.21, 1.92, 39.11], [-7.15, -2.19, 39.15], [-7.15, -0.82, 37.09], [-1.21, 0.55, 37.08], [-1.22, 1.92, 35.04], [-7.15, -2.19, 35.05], [-7.16, -0.82, 33.04], [-1.21, 0.54, 32.94], [-1.18, 1.93, 31.01], [-7.16, -2.19, 30.97], [-3.2, -0.82, 41.11], [-5.17, 3.3, 41.29], [-5.17, -0.82, 39.11], [-3.19, 3.29, 39.15], [-3.19, -0.82, 37.09], [-5.17, 3.29, 37.08], [-5.18, -0.82, 35.01], [-3.19, 3.3, 35.05], [-3.19, -0.82, 33.01], [-5.17, 3.31, 32.95], [-5.12, -0.83, 30.77], [-3.19, 3.27, 30.98], [-7.15, 1.92, 41.11], [-1.22, 3.3, 41.29], [-1.21, 4.67, 39.11], [-7.15, 0.55, 39.15], [-7.15, 1.92, 37.09], [-1.21, 3.29, 37.08], [-1.21, 4.67, 35.01], [-7.15, 0.55, 35.05], [-7.14, 1.92, 33.04], [-1.21, 3.31, 32.95], [-1.26, 4.66, 30.77], [-7.15, 0.55, 30.97], [-3.2, 1.92, 41.11], [-5.17, 0.55, 41.29], [-5.17, 1.92, 39.11], [-3.19, 0.55, 39.15], [-3.19, 1.92, 37.09], [-5.17, 0.55, 37.08], [-5.16, 1.92, 35.03], [-3.19, 0.55, 35.05], [-3.19, 1.92, 33.04], [-5.17, 0.54, 32.94], [-5.21, 1.93, 31.0], [-3.19, 0.59, 30.94]], "relaxed_positions_A": [[-4.75, 0.91, 6.71], [-6.34, 1.83, 8.27], [-4.75, 0.91, 9.84], [-6.33, 1.83, 12.89], [-4.75, 0.91, 14.45], [-6.33, 1.83, 16.01], [-4.75, 0.91, 19.1], [-6.33, 1.83, 20.66], [-4.75, 0.91, 22.22], [-6.33, 1.82, 25.28], [-4.76, 0.9, 26.84], [-6.3, 1.82, 28.42], [-1.58, 0.91, 6.71], [-3.17, 1.83, 8.27], [-1.58, 0.91, 9.84], [-3.17, 1.83, 12.89], [-1.58, 0.91, 14.45], [-3.17, 1.83, 16.01], [-1.58, 0.91, 19.1], [-3.17, 1.83, 20.66], [-1.58, 0.91, 22.22], [-3.17, 1.84, 25.3], [-1.58, 0.9, 26.85], [-3.17, 1.79, 28.41], [-3.17, 3.66, 6.71], [-4.75, -0.92, 8.27], [-3.17, 3.66, 9.84], [-4.75, -0.91, 12.89], [-3.17, 3.66, 14.45], [-4.75, -0.91, 16.01], [-3.17, 3.66, 19.1], [-4.75, -0.91, 20.66], [-3.17, 3.66, 22.22], [-4.74, -0.94, 25.3], [-3.17, 3.66, 26.89], [-4.79, -0.91, 28.48], [-6.33, -1.83, 6.71], [-0.0, 1.83, 8.27], [-6.33, -1.83, 9.84], [0.0, 1.83, 12.89], [-6.33, -1.83, 14.45], [0.0, 1.83, 16.01], [-6.33, -1.83, 19.1], [0.0, 1.83, 20.66], [-6.33, -1.83, 22.22], [-0.0, 1.82, 25.28], [-6.34, -1.84, 26.85], [-0.03, 1.82, 28.41], [-7.92, 0.91, 6.71], [-1.58, 4.57, 8.27], [-7.92, 0.91, 9.84], [-1.58, 4.57, 12.89], [0.0, 3.66, 14.45], [-1.58, 4.57, 16.01], [0.0, 3.66, 19.1], [-1.58, 4.57, 20.66], [0.0, 3.66, 22.22], [-1.59, 4.55, 25.3], [0.01, 3.65, 26.86], [-1.54, 4.58, 28.48], [-7.16, -0.8, 41.18], [-1.22, 0.57, 41.36], [-1.22, 1.94, 39.18], [-7.16, -2.18, 39.22], [-7.16, -0.8, 37.16], [-1.22, 0.57, 37.15], [-1.23, 1.94, 35.09], [-7.15, -2.18, 35.11], [-7.18, -0.8, 33.1], [-1.22, 0.55, 32.98], [-1.18, 1.95, 31.05], [-7.16, -2.16, 31.01], [-3.2, -0.8, 41.18], [-5.18, 3.31, 41.36], [-5.18, -0.8, 39.18], [-3.2, 3.31, 39.22], [-3.2, -0.8, 37.16], [-5.18, 3.31, 37.15], [-5.19, -0.8, 35.06], [-3.2, 3.32, 35.1], [-3.2, -0.8, 33.05], [-5.18, 3.33, 32.98], [-5.1, -0.81, 30.73], [-3.19, 3.28, 31.01], [-7.16, 1.94, 41.18], [-1.22, 3.31, 41.36], [-1.22, 4.68, 39.18], [-7.16, 0.57, 39.22], [-7.16, 1.94, 37.16], [-1.22, 3.31, 37.15], [-1.2, 4.68, 35.07], [-7.16, 0.57, 35.11], [-7.13, 1.94, 33.09], [-1.22, 3.33, 32.99], [-1.27, 4.67, 30.74], [-7.15, 0.56, 31.01], [-3.2, 1.94, 41.18], [-5.18, 0.57, 41.36], [-5.18, 1.94, 39.18], [-3.2, 0.57, 39.22], [-3.2, 1.94, 37.16], [-5.18, 0.57, 37.15], [-5.16, 1.94, 35.08], [-3.2, 0.56, 35.1], [-3.2, 1.94, 33.09], [-5.18, 0.55, 32.96], [-5.22, 1.96, 31.02], [-3.2, 0.61, 30.97]], "largest_force_eV_per_A": 0.027}, "run_times": ["structure search with the learned potential PET-MAD and D3 (108 atoms): 144 s on 16 vCPUs (AMD EPYC).", "r²SCAN+rVV10 potentials and edges of a bulk crystal in our DFT code (6 atoms): 7 s on 16 vCPUs (AMD EPYC).", "HSE06 band edges of a bulk crystal in our DFT code (6 atoms): 10 s on 16 vCPUs (AMD EPYC).", "r²SCAN+rVV10 relaxation of a slab in our DFT code, 3 runs (48 to 108 atoms): 37 to 269 s each on 16 vCPUs (AMD EPYC, Intel Xeon).", "r²SCAN+rVV10 single point of a slab in our DFT code, 3 runs (48 to 108 atoms): 24 to 242 s each on 16 vCPUs (AMD EPYC)."]}